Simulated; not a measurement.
{"series": "Local modes of Al_Si–B_Si(-1) across hosts", "what_changes": "the host", "about": "These values are gathered from the members' own records, and the series may have further members that aren't given here. A pair of members is compared in the methods that have both. The methods disagree on it if two put it in opposite orders, each by more than any stated margin, and it's otherwise too close to tell if one is within that margin. Signs are counted likewise. A percentage is null where the mean size is within the margin. Agreement between methods doesn't show that they're right.", "quantities": [{"quantity": "the harmonic wavenumber of the highest local vibrational mode of the defect's light atoms and their neighbours, in cm⁻¹", "methods_and_checks": ["Plane-wave PAW DFT in VASP, by finite displacements, in cells of 64 to 224 sites. Each method relaxes the defect itself, on one fixed lattice. A mode counts as local only outside the host's phonon bands, so a defect with none may still vibrate faster than one whose mode lies in a gap between them. Another method's value is for the mode that is highest in r²SCAN, though it may not be that method's own highest. It's r²SCAN's value times their ratio, which may be from a smaller cell or fewer k-points. A small v is a vacancy. For modes of heavier atoms, r²SCAN passed a check against 45 measured lines in semiconductors, with none in an oxide. It found no mode for one. Its harmonic values of the rest were 2.0% off on average and 9% at worst, and its changes between defects in one host were 8% off, with the right sign in 269 of the 270 that were over 3%. HSE06 was about 2% off, and PBEsol and RPBE 3 to 4% too low."], "members": [{"member": "3C-SiC", "note": "In r²SCAN it lies in the gap between the host's phonon bands, from 644 to 743 cm⁻¹. The light atom with the largest share is B (15%), which is nearest to C at 1.68 Å and C at 1.73 Å.", "r²SCAN": 701.0, "HSE06": 720.0, "PBEsol": 704.0, "RPBE": 708.0}, {"member": "4H-SiC", "note": "In r²SCAN it lies 2% above the host's phonon bands, but so near them that the longest longitudinal optical waves, which the cell lacks, may reach it. The light atom with the largest share is B (39%), which is nearest to C at 1.60 Å and C at 1.66 Å.", "r²SCAN": 972.0, "HSE06": 996.0}, {"member": "silicon", "note": "In r²SCAN it lies 24% above the host's phonon bands. The light atom with the largest share is B (79%), which is nearest to Si at 2.04 Å and Si at 2.05 Å. A small gap between its levels may soften it.", "r²SCAN": 643.0, "HSE06": 660.0, "PBEsol": 658.0, "RPBE": 657.0}, {"member": "α-quartz SiO₂", "note": "In r²SCAN it lies in the gap between the host's phonon bands, from 861 to 1062 cm⁻¹, but so near them that the longest longitudinal optical waves, which the cell lacks, may reach it. The light atom with the largest share is B (48%), which is nearest to O at 1.44 Å and O at 1.44 Å.", "r²SCAN": 908.0, "HSE06": 937.0, "PBEsol": 854.0, "RPBE": 850.0}], "agreement": {"margin": 10.0, "all methods": {"on_each_member's_sign": {"agree": 4, "disagree": 0}, "on_each_pair's_order": {"agree": 6, "disagree": 0}}, "HSE06 against r²SCAN": {"on_each_member's_sign": {"agree": 4, "disagree": 0}, "on_each_pair's_order": {"agree": 6, "disagree": 0}, "mean_difference": 22.2, "mean_absolute_difference_as_percent_of_the_mean_size": 2.8, "mean_absolute_difference_in_changes_between_members_as_percent_of_their_mean_size": 3.4}, "PBEsol against r²SCAN": {"on_each_member's_sign": {"agree": 3, "disagree": 0}, "on_each_pair's_order": {"agree": 3, "disagree": 0}, "mean_difference": -12.0, "mean_absolute_difference_as_percent_of_the_mean_size": 3.2, "mean_absolute_difference_in_changes_between_members_as_percent_of_their_mean_size": 26.0}, "RPBE against r²SCAN": {"on_each_member's_sign": {"agree": 3, "disagree": 0}, "on_each_pair's_order": {"agree": 3, "disagree": 0}, "mean_difference": -12.3, "mean_absolute_difference_as_percent_of_the_mean_size": 3.5, "mean_absolute_difference_in_changes_between_members_as_percent_of_their_mean_size": 27.2}}}]}